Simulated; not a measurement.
{"film": "amorphous In–Zn oxide (In:Zn = 1:1)", "defect": "one added F", "series": "Added F atoms in amorphous In–Zn oxide (In:Zn = 1:1), from site to site", "method": "Plane-wave PAW DFT in our DFT code, at the one k-point (¼, ¼, ¼) and at the film's own fixed lattice. r²SCAN found the structures, with the middle of a smooth cutoff at 330 eV in the searches and then at 540 eV. HSE06, DD-PBE0 and HISS are single points at those structures, at 510 eV. DD-PBE0 has 1/ε∞ = 0.248 of exact exchange, by the film's calculated ε∞, and HISS is a double range-separated hybrid. An even number of electrons was relaxed without spin, and then tested for a lower magnetic state in r²SCAN, but not in the hybrids. \"HSE06, relaxed\" is no single point, but has each structure converged again in HSE06. At each charge DFT relaxed starting structures about the site. Where a first round of those gave a form of the wanted sort, with an even number of electrons, a learned potential proposed more. The lowest form of that sort was taken, which needn't be the lowest in the cell. Where hops were searched, it then settled, step by step, into any lower minimum that it reaches with its charge kept, either over less than 0.2 eV or, if that minimum is no hop away, by a way no higher than its lowest hop. The film wasn't annealed about it. Only the ion F⁻ was searched, between the film's atoms or in the place of an O that it pushes out. The first starts lay within about 3.5 Å of the chosen O, and were followed wherever they relaxed to. A hop moves the defect by over 1.5 Å, or changes which anions are bonded to each other. It keeps its charge all the way, and in r²SCAN has a barrier back of at least 0.15 eV. Ways on which the charge leaves for a band weren't aimed at, and don't count. A move of under 2.5 Å counts only if the ion both loses a metal and gains one. Changing places with an O was hardly searched. A hop may only cross the void that it's in, and leaving that can take several times as much, so the lowest doesn't show how mobile it is. A hop's barrier is r²SCAN's highest saddle over the start, with no zero-point energy or correction for images. Where it has several, those within 0.1 eV of that one were tested too, and some lower ones, as where its prefactor is large. Its rate adds the waiting time over any of them that lengthens the wait by a quarter or more in some method. An untested one may still be the slowest. A rate is along that one way, and counts no time in any minimum but the start. A hop's end may fall further. A single hop may be undone, so these aren't the activation energies of diffusion. Climbing-image nudged elastic bands (NEBs) ran towards the likeliest neighbouring minima. A saddle was sought at each hump, and any that converged was relaxed down both sides, until saddles, or NEBs with no hump, joined the two ends, or a few rounds had run. The lowest hops found are given, with each sort of end in turn. Rates are from harmonic transition-state theory with quantum modes and no thermal expansion, times Skodje and Truhlar's tunnelling factor for a parabolic barrier. A prefactor is one saddle's rate divided by exp(−barrier/kT), so it includes the zero-point energy, which the barrier leaves out. Every method's rate has r²SCAN's prefactor, in which any other mode within 15 cm⁻¹ of zero counts as 15. The modes are the whole cell's, at the lower cutoff. Structures and charges are r²SCAN's. A way that was still unjoined after a few rounds of NEBs was dropped, unless those put it under every joined hop, in which case more were run. In, Ga and Zn count as bonded to O, F or N within 2.65, 2.35 and 2.5 Å, and to Cl within 0.35 more. Two anions are bonded within 2.1 Å, or 2.3 with Cl. A metal's count of O leaves out an added O₂. Its bond to O is broken or made if it passes that length by 0.15 Å on both sides.", "film's_making": "The film is modelled by 7 cubic, periodic and stoichiometric cells of 162 atoms, with no surface and no hydrogen of their own. A learned potential cooled each from a melt, at 10 K/ps from 1,900 to 700 K, at no pressure. 5 more of this film's cells were dropped for beginning to crystallise. r²SCAN relaxed the cells to zero pressure, though a cube keeps a shear stress of about 1 GPa, and aged them: it put a vacancy (neutral, and +2) or a proton at each O, or a hydride beside each metal atom, relaxed, undid that and relaxed again, and kept any form that was over 0.04 eV lower with no O–O or metal–metal bond. A wider search can still find lower ones. A sputtered or ALD film isn't made so, and its structure may differ.", "known_errors": "At 14 sites of seven such defects in two compositions, r²SCAN's search was repeated with about twice the starts and paths. Two, of F and Cl in an O's place, found lower starts and hadn't ended. Of the others' 14 lowest barriers, eight stayed within 0.05 eV, and six fell, by 3 to 23%, so a lower hop is often missed. Converged again in cells four times as large, in r²SCAN at the lower cutoff, 13 barriers moved by 0.06 eV (root mean square; 4% of their mean), and one of them by about 20%. Another, which moves 26 atoms, didn't converge there. At the same structures, 94 r²SCAN barriers, none of them O₂'s, differed in VASP by 0.05 eV (root mean square; 4% of their mean), and the oxide ion's by 9%. Against the RPA at the same structures, 131 barriers of F, Cl, N₂ and the oxide ion differed by 8% in r²SCAN, 4% in HSE06, 5% in DD-PBE0 and 14% in HISS (root mean squares, over their mean of 1.3 eV). These defects' prefactors weren't tested, and nor was the harmonic approximation.", "lab_check": "We know of no measured barrier or rate that is surely this defect's, so these values are unchecked.", "cell": {"atoms": "In36 Zn36 O90", "side_Å": 12.81, "film's_density_g/cm³": 6.32}, "site": "cell 7, site 131, an O that was chosen at random, apart from its cell's others", "charges": [{"charge": "−1", "start": {"it_is": "a fluoride ion", "its_anions": [{"atom": "F", "its_metals_(and_how_many_O_each_has)": "In at 2.14 Å (5 O), In at 2.29 Å (5 O)", "Bader_charge_e": -0.8}]}, "search": "21 relaxations at neighbouring places, 26 NEBs and 33 saddles, some of which may be the same", "hops": [{"hop": "F moves to another place", "its_move_Å": 5.26, "its_metals": {"kept": "none", "lost": "In2", "gained": "In2Zn"}, "saddles_on_the_way": 2, "film's_change": {"furthest_move": "F by 5.26 Å", "move_over_0.5_Å": "1 F and 2 O", "bonds_broken": "1 Zn–O"}, "saddle": {"its_unstable_mode_moves_most": "F", "its_anions": [{"atom": "F", "its_metals_(and_how_many_O_each_has)": "Zn at 1.99 Å (4 O), In at 2.23 Å (4 O), Zn at 2.25 Å (4 O)", "Bader_charge_e": -0.8}], "atoms_within_3.5_Å_of_the_moving_F_xyz": "F 0.00 0.00 0.00; Zn 1.14 1.58 -0.40; In -0.30 -0.75 -2.07; Zn -0.98 -1.78 0.96; O -0.25 -2.34 -0.74; O 0.25 1.22 -2.27; O 0.37 2.12 1.52; O -1.66 -0.30 2.04; In -1.64 1.87 1.53; O 3.12 1.14 -0.68; O 2.85 -1.85 0.58; O -2.49 -0.98 -2.21", "imaginary_wavenumber_cm⁻¹": 86}, "end": {"it_is": "a fluoride ion", "its_anions": [{"atom": "F", "its_metals_(and_how_many_O_each_has)": "Zn at 2.20 Å (4 O), In at 2.20 Å (4 O), In at 2.29 Å (5 O)", "Bader_charge_e": -0.82}]}, "end_over_the_start_eV": {"r²SCAN": 0.62, "HSE06": 0.69, "DD-PBE0": 0.68, "HISS": 0.76, "HSE06, relaxed": 0.67}, "barrier_eV": {"r²SCAN": 1.08, "HSE06": 1.17, "DD-PBE0": 1.16, "HISS": 1.32, "HSE06, relaxed": 1.16}, "barrier's_range_across_methods": {"eV": 0.24, "percent_of_their_mean": 20}, "zero-point_change_eV": -0.02, "other_saddles_that_slow_it": [{"over_r²SCAN's_highest_eV": {"r²SCAN": -0.05, "HSE06": -0.14, "DD-PBE0": -0.14, "HISS": -0.32}, "imaginary_wavenumber_cm⁻¹": 50, "zero-point_change_eV": 0.04, "prefactor_THz": {"100 °C": 0.41, "250 °C": 0.5, "400 °C": 0.54}}], "rates": {"100 °C": {"prefactor_THz": 1.6, "log10_of_the_rate_per_second": {"r²SCAN": -2.7, "HSE06": -3.6, "DD-PBE0": -3.5, "HISS": -5.6, "HSE06, relaxed": -3.5}, "range_in_decades": 2.9}, "250 °C": {"prefactor_THz": 1.5, "log10_of_the_rate_per_second": {"r²SCAN": 1.4, "HSE06": 0.9, "DD-PBE0": 0.9, "HISS": -0.5, "HSE06, relaxed": 0.9}, "range_in_decades": 2.0}, "400 °C": {"prefactor_THz": 1.4, "log10_of_the_rate_per_second": {"r²SCAN": 3.7, "HSE06": 3.3, "DD-PBE0": 3.4, "HISS": 2.3, "HSE06, relaxed": 3.4}, "range_in_decades": 1.4}}, "notes": ["Its rates count the other saddle given too, while the barrier and the prefactor beside them are those of r²SCAN's highest alone. A height over it is from single points at both saddles, as the search left them, with spin tested only at a narrow gap. Relaxed HSE06 takes HSE06's."]}, {"hop": "F moves to another place", "its_move_Å": 3.84, "its_metals": {"kept": "In", "lost": "In", "gained": "Zn"}, "saddles_on_the_way": 1, "film's_change": {"furthest_move": "F by 3.84 Å", "move_over_0.5_Å": "1 F, 5 O and 1 In", "bonds_broken": "6 In–O and 1 Zn–O", "bonds_made": "3 In–O and 1 Zn–O"}, "saddle": {"its_unstable_mode_moves_most": "F", "its_anions": [{"atom": "F", "its_metals_(and_how_many_O_each_has)": "In at 2.07 Å (4 O), Zn at 2.15 Å (4 O)", "Bader_charge_e": -0.78}], "atoms_within_3.5_Å_of_the_moving_F_xyz": "F 0.00 0.00 0.00; In -1.72 -0.72 -0.90; Zn -0.60 0.10 2.06; O -2.23 -0.61 1.14; O 1.68 -1.73 -1.15; O 1.08 2.52 -0.06; O 1.15 -0.94 2.42; In 2.40 -1.58 0.75; O 0.65 0.74 -2.95; O -1.01 1.96 2.38; O -2.18 0.56 -2.50; Zn 2.79 1.86 0.33; In 0.82 2.57 -2.06", "imaginary_wavenumber_cm⁻¹": 51}, "end": {"it_is": "a fluoride ion", "its_anions": [{"atom": "F", "its_metals_(and_how_many_O_each_has)": "In at 2.08 Å (4 O), Zn at 2.09 Å (4 O)", "Bader_charge_e": -0.79}]}, "end_over_the_start_eV": {"r²SCAN": 0.78, "HSE06": 0.63, "DD-PBE0": 0.63, "HISS": 0.51, "HSE06, relaxed": 0.6}, "barrier_eV": {"r²SCAN": 1.12, "HSE06": 0.95, "DD-PBE0": 0.96, "HISS": 0.81, "HSE06, relaxed": 0.94}, "barrier's_range_across_methods": {"eV": 0.3, "percent_of_their_mean": 32}, "zero-point_change_eV": 0.08, "rates": {"100 °C": {"prefactor_THz": 0.06, "log10_of_the_rate_per_second": {"r²SCAN": -4.3, "HSE06": -2.1, "DD-PBE0": -2.2, "HISS": -0.2, "HSE06, relaxed": -2.0}, "range_in_decades": 4.1}, "250 °C": {"prefactor_THz": 0.087, "log10_of_the_rate_per_second": {"r²SCAN": 0.2, "HSE06": 1.8, "DD-PBE0": 1.7, "HISS": 3.1, "HSE06, relaxed": 1.8}, "range_in_decades": 2.9}, "400 °C": {"prefactor_THz": 0.1, "log10_of_the_rate_per_second": {"r²SCAN": 2.6, "HSE06": 3.9, "DD-PBE0": 3.8, "HISS": 4.9, "HSE06, relaxed": 3.9}, "range_in_decades": 2.3}}}], "barriers_of_the_other_hops_that_were_found,_in_r²SCAN_at_the_lower_cutoff_eV": [1.37, 1.69, 1.76, 1.77, 2.54]}], "note_on_the_runs": "A run of rough relaxations has up to four, with the time of all and the steps of the longest.", "run_times": ["rough r²SCAN relaxations of a search, in our DFT code, 6 runs (163 atoms): 359 to 1,420 s each on 4 vCPUs (AMD EPYC, Intel Xeon).", "rough r²SCAN bands, with their saddles and descents, in our DFT code, 26 runs (163 atoms): 466 to 8,166 s each on 4 vCPUs (AMD EPYC, Intel Xeon).", "r²SCAN saddle search and single point, in our DFT code, 2 runs (163 atoms): 276 to 494 s each on 8 vCPUs (AMD EPYC, Intel Xeon).", "single points in HSE06, DD-PBE0, HISS, with the search for lower states, in our DFT code, 4 runs (163 atoms): 37 to 51 s each on one H100.", "HSE06 saddle search and single point, in our DFT code, 2 runs (163 atoms): 36 to 66 s each on one H100.", "r²SCAN relaxation and single point, in our DFT code, 2 runs (163 atoms): 462 to 464 s each on 8 vCPUs (Intel Xeon).", "HSE06 relaxation and single point, in our DFT code, 2 runs (163 atoms): 24 to 27 s each on one H100.", "the whole cell's rough r²SCAN force constants, by finite differences, in our DFT code, 4 runs (163 atoms): 178 to 229 s each on one H100.", "single points in r²SCAN, HSE06, DD-PBE0, HISS, with the search for lower states, in our DFT code, 2 runs (163 atoms): 69 to 74 s each on one H100."]}